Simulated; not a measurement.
{"formula": "La2RhB10", "space_group": "Pbam", "property": "Bader charges", "method": {"name": "r²SCAN, with Bader's analysis of the density", "program": "our DFT code", "known_error": "In our tests on over 100 crystals, our DFT code's and VASP's mean charges of an element differed by 0.01 e in the median, and by about 0.3 e at most, in perchlorates, where our DFT code's match a calculation with all the electrons."}, "notes": ["A Bader charge is not an oxidation state: in a salt it's usually smaller, and in an alloy it also counts how the atoms share the space.", "Our own script averages the atoms' charges, and gives any maximum of the density on a bond between two like atoms of a non-metal or metalloid to those atoms.", "Electrons between the atoms, as in an electride, count as an atom's unless the density has a maximum there."], "structure": {"cell": {"a": 5.774, "b": 11.515, "c": 4.241}, "sites": [["La", "4g", 0.2072, 0.3655, 0], ["Rh", "2b", 0, 0, 0.5], ["B", "4h", 0.0561, 0.1923, 0.5], ["B", "4h", 0.1197, 0.5436, 0.5], ["B", "4h", 0.139, 0.6969, 0.5], ["B", "8i", 0.2168, 0.1175, 0.2009]], "relaxed_in": "r²SCAN", "starting_structure": "a guess, made by putting other elements into another crystal's structure, and relaxing or resizing it with learned potentials"}, "values": {"mean_charges_e": {"La": 1.75, "Rh": -0.35, "B": -0.32}, "mean_basin_volumes_Å3": {"La": 18.9, "Rh": 15.9, "B": 8.7}}, "ground_state": {"method": "r²SCAN", "program": "our DFT code", "energy_above_hull_meV_per_atom": 0, "magnetic_order": "none"}, "run_times": {"this_property": ["Our DFT code, r²SCAN single point with Bader charges (26 atoms, 288 k-points): 21 s on 16 vCPUs (AMD EPYC)."]}}